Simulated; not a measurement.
{"formula": "SrTe2O5", "space_group": "P2_1/c", "property": "effective masses", "method": {"name": "r²SCAN without spin–orbit coupling or phonons, as the bare bands' conductivity masses, averaged over each edge's carriers at 300 K", "program": "The DFT code and BoltzTraP2 26.3.1", "known_error": "We have no test on bands as narrow as its holes', whose masses depend strongly on the functional, and whose real carriers often hop as small polarons, while in our tests the electrons' masses of 12 semiconductors were 8% off HSE06's."}, "notes": ["A carrier's mass is the harmonic mean over directions.", "The distance to the next band is the least at one k-point, among the states within 0.1 eV of the edge.", "A density-of-states mass gives the effective density of states at 300 K, and can lie under the conductivity mass where a band isn't parabolic.", "The remaining notes are on the crystal's structure and ground state.", "The gap in r²SCAN is typically 20 to 30% too narrow, by our tests."], "structure": {"cell": {"a": 9.54, "b": 6.009, "c": 11.636, "beta": 115.49}, "sites": [["Sr", "4e", 0.015, 0.2118, 0.1394], ["Te", "4e", 0.267, 0.6808, 0.215], ["Te", "4e", 0.3504, 0.1328, 0.4892], ["O", "4e", 0.1133, 0.6477, 0.5943], ["O", "4e", 0.1607, 0.5187, 0.2883], ["O", "4e", 0.2051, 0.5145, 0.848], ["O", "4e", 0.2281, 0.0655, 0.5939], ["O", "4e", 0.4791, 0.6097, 0.0838]], "relaxed_in": "r²SCAN", "starting_structure": "a guess, made by putting other elements into another crystal's structure, and relaxing or resizing it with learned potentials"}, "values": {"electron_mass_mₑ": 1.0, "electron_masses_by_direction_mₑ": {"at 9° from [101]": 0.68, "along b": 0.9, "at 4° from [10−1]": 2.8}, "electron_density_of_states_mass_mₑ": 1.1, "effective_density_of_conduction_states_at_300_K_per_cm3": 2.9e+19, "conduction_bottom_at": "Γ", "distance_to_the_next_conduction_band_eV": 0.09, "hole_mass_mₑ": 5.7, "hole_masses_by_direction_mₑ": {"at 2° from c": 4.0, "along b": 6.7, "at 2° from the normal to the bc plane": 7.9}, "hole_density_of_states_mass_mₑ": 4.1, "effective_density_of_valence_states_at_300_K_per_cm3": 2.1e+20, "valence_top_at": "Γ", "distance_to_the_next_valence_band_eV": 0.03}, "ground_state": {"method": "r²SCAN", "program": "dft", "energy_above_hull_meV_per_atom": 0, "magnetic_order": "none"}, "run_times": {"this_property": ["r²SCAN single point with band energies, 5 runs (32 atoms, 16 k-points): from 15 s (bands at 33 k-points) to 72 s (bands at 320 k-points) on 16 vCPUs (AMD EPYC), summing to 4.2 min.", "BoltzTraP2, band interpolation and Boltzmann transport (32 atoms, 10 bands, 438 irreducible k-points): 6 s on 4 vCPUs (AMD EPYC).", "Together these used 68 vCPU-minutes."]}}